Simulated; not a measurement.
{"what": "One Ar atom of 35 eV hits bare monoclinic HfO₂(-111), along the normal, as an ion from a plasma would", "aimed_at": "a point 0.1 Å from the middle of the widest gap between the top atoms", "series": "Other records change one of the energy, the projectile, the angle, the aim and the surface.", "method": "Born–Oppenheimer dynamics on r²SCAN forces from plane-wave PAW DFT in VASP, at a cutoff of 400 eV, with the PAW files O_GW_new, Hf_sv_GW and Ar_GW, the Γ point, Gaussian smearing of 0.08 eV and no dipole correction. Our script moved the atoms by velocity Verlet, with a varying time step. The slab was relaxed in r²SCAN, to forces of 0.03 eV/Å, and starts at rest, with no thermal or zero-point motion. The Ar arrives as a neutral atom with 35 eV far from the surface, and stands for an ion that has been neutralised on its way in. The atoms at the slab's back are on weak springs, with friction and a mass of at least 16 daltons, so that they take up the shock as a deep solid would. Atoms over 4.6 Å to the side of the first contact have a weaker friction, which takes up what would have spread sideways, unless the projectile has touched them or they're off their sites. Spin-polarised states are tried as atoms come loose. They're also tried every 70 steps while a bond is broken. If a trial's state is lower, and the atom or group that gains the moment is loose, that gets the difference back as motion, having been pulled back by too high a state. Otherwise the difference is lost. Whatever comes clear of the slab is taken out of the cell, and its energy is corrected for the rest of its way by calculating it and the slab apart. The run ends 60 fs after the last atom had 1 eV or was on its way out, or at a limit of time or steps. It goes on for up to 510 fs after the hardest collision while a halogen, or a projectile heavier than He, is driven in and most of the energy is potential, since it may then rebound. If a bond has changed, an atom other than H is over 2 Å from its place, or the slab has gained or lost an atom, it's then relaxed with its back held, which is a sudden quench.", "surface": "The slab was cut from the bulk crystal, with 3 trilayers, of which the lowest is held. Its back is bare and relaxed. For this impact it was thickened by 3.2 Å of its crystal. The cell is Hf₄₈O₉₆, over 131 Å², and 12.0 Å thick. Here only 27 atoms count as its back, and the rest are free.", "known_errors": "This is one trajectory, and no yield or mean. The first collision changes smoothly with the aim and the energy, but what leaves and what damage stays can change wholly with a shift of a few tenths of an Å, as a real surface's vibrations would bring. The surface is undamaged, where one under a plasma is soon disordered. The electrons stay in their ground state, so an ion's neutralisation energy and any heating of the electrons are left out. Along the part of its path that lies no more than 1 Å outside the slab, Lindhard and Scharff's formula puts the projectile's loss to them at 2.2 eV (6% of its energy), which is only a rough guide for so slow an atom, and ignores the slab's gap, which should lessen it. The usual cells' sizes and frictions were tested with the learned potential NEP89 and a ZBL repulsion, on 780 impacts of Ar at 25 to 75 eV on 13 surfaces, against cells of about 800 to 1,500 atoms, which for the amorphous ones were wider but no deeper. The projectile's fate was the same in 97%, and the energy that it kept differed by a mean 0.4% of the impact's. Where either cell lost an atom off its top, both lost as many in about 70%. The counts of broken bonds differed by 28% of their mean. This sort of impact hasn't been checked against measurements.", "depths": "Depths count down from the host's top, which is the highest atom of its own elements in the slab at rest, outside any loose molecule, and are negative above that. Bonds are judged by distance.", "first_atoms_near_the_line_of_flight_in_r²SCAN": [{"atom": "O", "depth_Å": 1.97, "off_the_line_by_Å": 0.3, "bonded_to": "4 Hf", "its_shortest_bond_Å": 2.11, "Bader_charge_e": -1.35}, {"atom": "Hf", "depth_Å": 1.48, "off_the_line_by_Å": 1.78, "bonded_to": "6 O", "its_shortest_bond_Å": 2.05, "Bader_charge_e": 2.61}, {"atom": "Hf", "depth_Å": 4.08, "off_the_line_by_Å": 0.56, "bonded_to": "7 O", "its_shortest_bond_Å": 2.04, "Bader_charge_e": 2.65}, {"atom": "O", "depth_Å": 3.54, "off_the_line_by_Å": 1.81, "bonded_to": "4 Hf", "its_shortest_bond_Å": 2.09, "Bader_charge_e": -1.34}], "the_trajectory_in_r²SCAN": {"fs": 222, "steps": 104, "the_projectile's_greatest_depth_Å": 1.3, "its_closest_approaches_Å": {"Hf": 1.9, "O": 1.53}, "what_came_clear": [{"what": "Ar", "through": "the top", "clear_after_fs": 162, "kinetic_energy_far_away_eV": 4.29, "degrees_from_the_normal": 12, "turned_by_degrees": 168, "cost_of_the_rest_of_its_way_when_taken_out_eV": 0.03}], "greatest_kinetic_energy_of_one_of_the_slab's_atoms_eV": {"O": {"in_the_trajectory": 6.39, "from_a_head-on_collision_of_two_free_atoms": 28.59}, "Hf": {"in_the_trajectory": 4.31, "from_a_head-on_collision_of_two_free_atoms": 20.92}}, "where_the_energy_is_at_the_end_eV": {"the_motion_of_all_that_left": 4.29, "the_motion_of_all_that_stayed": 10.57, "potential_energy": 16.46, "taken_up_by_friction": 3.93, "lost_by_the_total's_error": -0.24}, "some_steps": {"columns": ["fs", "the projectile's depth, Å", "its kinetic energy, eV", "its nearest atom, Å", "the slab's kinetic energy, eV", "the potential energy, eV"], "rows": [[1.0, -2.57, 35.04, "O 3.46", 0.0, -0.04], [6.0, -1.92, 34.99, "O 3.01", 0.0, 0.0], [11.0, -1.27, 34.61, "O 2.65", 0.0, 0.38], [16.1, -0.62, 33.22, "O 2.42", 0.04, 1.73], [21.3, 0.02, 28.73, "O 1.99", 0.35, 5.89], [27.4, 0.66, 15.41, "O 1.57", 3.89, 15.71], [28.9, 0.78, 11.9, "O 1.56", 5.67, 17.42], [39.9, 1.27, 1.78, "O 1.57", 11.9, 21.24], [83.1, 0.35, 2.24, "O 2.32", 11.24, 21.47], [115.8, -0.93, 4.07, "O 3.00", 8.85, 21.56], [130.3, -1.56, 4.26, "O 3.17", 11.24, 18.72], [158.8, -2.83, 4.32, "O 3.67", 9.64, 19.5], [200.7, null, null, null, 10.91, 16.9]]}}, "the_hardest_collision": {"about": "The step with the greatest force on the projectile, before anything had left. Its potential energy counts from the slab at rest and the projectile far away, and is a single point in each method on r²SCAN's structures.", "fs": 28.9, "depth_Å": 0.78, "nearest_atom": "O", "distance_Å": 1.56, "r²SCAN_force_eV_per_Å": 30.7, "the_projectile's_kinetic_energy_eV": 11.9, "potential_energy_eV": {"r²SCAN": 17.42, "r²SCAN+rVV10": 17.16, "PBEsol": 16.31, "RPBE": 18.34}, "the_methods'_spread": "2.03 eV, which is 6% of the impact's energy"}, "afterwards": {"about": "The slab was relaxed in r²SCAN to forces of 0.06 eV/Å, which can leave a few tenths of an eV of strain. The lasting energy is that of this slab, and of each atom or group that was taken out, relaxed and at rest, over the untouched slab's and the free projectile's. The other methods' are single points on r²SCAN's structures.", "lasting_energy_eV (negative is downhill)": {"r²SCAN": 2.73, "r²SCAN+rVV10": 2.65, "PBEsol": 2.49, "RPBE": 2.85}, "methods_on_its_sign": "they agree", "starting_places_with_no_like_atom_within_1_Å": "1 O", "the_furthest_moves_of_over_1_Å": ["O from 0.19 -0.24 -1.97 to 2.11 -1.28 -3.26", "O from 2.28 -1.05 -3.14 to 3.59 0.73 -2.55", "O from 1.62 1.37 -0.56 to 0.50 0.07 -1.77"]}, "starting_structure": {"about": "36 atoms at and beneath the first contact, relaxed in r²SCAN. All places are in Cartesian Å, with x and y from the aim, and z from the host's top. The line of flight crosses x = y = 0 at z = -0.90.", "cell": [[11.87, 0.0, 0.0], [-4.945, 11.033, 0.0], [0.0, 0.0, 26.0]], "r²SCAN_gap_on_these_k-points_eV": 4.42, "atoms": ["O -1.91 -1.31 0.00", "O 4.36 2.36 0.00", "O 1.03 -2.23 -0.44", "O -4.57 1.45 -0.44", "O 1.62 1.37 -0.56", "Hf -3.43 -0.44 -0.90", "Hf 2.84 3.23 -0.90", "Hf 2.18 -4.12 -0.90", "O -2.14 1.24 -0.96", "O 3.46 -2.44 -0.96", "O -1.36 3.56 -1.17", "O 4.25 -0.12 -1.17", "O -2.02 -3.80 -1.17", "Hf 2.23 -0.70 -1.18", "Hf -3.38 2.98 -1.18", "Hf -0.82 -2.13 -1.43", "Hf -0.23 1.77 -1.48", "O 0.19 -0.24 -1.97", "O 0.99 3.34 -2.18", "O 0.33 -4.01 -2.18", "O -2.50 -1.20 -2.50", "O 3.76 2.48 -2.50", "O 2.28 -1.05 -3.14", "O -3.32 2.62 -3.14", "O -0.62 1.70 -3.54", "O -0.48 -2.09 -3.76", "Hf 0.53 -0.17 -4.08", "O 1.80 1.45 -4.22", "Hf 0.69 3.29 -4.30", "Hf 0.03 -4.06 -4.30", "Hf -2.52 -1.64 -4.49", "O -3.64 0.18 -4.62", "Hf -2.38 1.76 -4.77", "Hf 3.23 -1.92 -4.77", "O -1.22 -0.07 -5.28", "O 1.55 -0.98 -5.65"]}, "run_times": ["r²SCAN relaxation in VASP (144 atoms): 2,528 s on 32 vCPUs (Intel Xeon).", "single points of a free atom or molecule in VASP, in several spin states (r²SCAN) (1 atoms): 32 s on 16 vCPUs (AMD EPYC).", "a leg of a r²SCAN trajectory in VASP, 2 runs (145 atoms): 4,217 to 7,896 s each on 32 vCPUs (AMD EPYC).", "single points in VASP (r²SCAN, r²SCAN+rVV10, PBEsol, RPBE), 3 runs (144 to 145 atoms): 611 to 798 s each on 32 vCPUs (AMD EPYC, Intel Xeon).", "single points of a free atom or molecule in VASP, in several spin states (r²SCAN, r²SCAN+rVV10, PBEsol, RPBE) (1 atoms): 54 s on 16 vCPUs (AMD EPYC).", "r²SCAN relaxation in VASP, after an impact (144 atoms): 3,863 s on 32 vCPUs (AMD EPYC).", "r²SCAN single point in VASP, with Bader's charges by critic2 (144 atoms): 340 s on 32 vCPUs (Intel Xeon)."]}